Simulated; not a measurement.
{"material": "Pbca HfO₂(001) on R-3c AlF₃(01-12)", "family": "junctions of semiconductors and insulators", "design": {"substrate": "AlF3", "film": "HfO2 Pbca", "fit": 1}, "method": "One abrupt interface between two stoichiometric slabs in vacuum, at 0 K, with the film strained to the substrate. Indices are on the axes of each space group's standard setting. Each crystal was relaxed beforehand in r²SCAN+rVV10 in VASP. The learned potential PET-MAD ranked its faces and endings, and with D3 chose the arrangement, and but for magnetic metals and some other magnets set the film's thinning and inner displacements and each slab's far face, which DFT holds as they are. r²SCAN+rVV10 in our DFT code (PAW, 480 eV, dipole correction) relaxed up to 6 Å on each side of the interface, and the same atoms of each slab alone, for up to three pairs of endings. The values are those of the pair with the highest work of separation less the cost of its two cuts, which is the potential's less what the bare slabs gain in DFT. Band edges are those of the unstrained bulk crystals in HSE06, plus any spin–orbit shift from r²SCAN in VASP, lined up by the atoms' potentials in each slab's middle, and followed to the interface along any field there.", "check_against_measurements": {"summary": "The valence offsets were compared with published measurements on 103 pairs, whatever face was measured, and the conduction offsets on 40, many of them derived from measured gaps. They were 0.91 and 0.93 eV off (root mean square). Half of the valence offsets were within 0.38 eV, but 19 missed by over 1 eV, and the worst by 3.9 eV. Sorted afterwards, those with a face that is said to be made neutral by a partly filled plane, or with a warning of a field, did no better than predicting no change, and those with a gap of over 6 eV were about 1.2 eV off. The work and the dipole are unchecked. About a fifth of the library was added after this comparison: most of its magnets, ordered alloys and semimetals, every crystal of over 24 atoms, and those with Pr, Nd or a noble gas.", "properties": {"valence offset": {"bar": "missed, with a mean error in a change of 0.92 eV, against a bar of 0.35 and 1.76 for predicting no change", "least_change_taken_as_resolved": "0.95 eV"}, "conduction offset": {"bar": "missed, with a mean error in a change of 0.70 eV, against a bar of 0.35 and 1.42 for predicting no change", "least_change_taken_as_resolved": "0.95 eV"}}}, "known_limit": "Our DFT code often warns that a k-mesh, which is shifted off Γ, lacks the crystal's symmetry. For 107 bulk crystals with that warning, the HSE06 gaps were within 0.1 eV of VASP's. Its effect on the slabs is untested.", "warnings": ["Nothing tests how far the two crystals would react in time, or whether this interface could be grown. Other faces, endings or oxygen contents can give very different values."], "caution": "Some of these results are doubtful; see the notes after them.", "substrate": {"formula": "AlF3", "space_group": "R-3c", "lattice_lengths_A": [4.795, 4.795, 12.48], "face": "(01-12)", "cells_in_the_ending": 1, "outer_planes_before_relaxing": "F, F₂ at 1.4 Å, Al₂ at 1.7 Å, F₂ at 2.1 Å (the cut goes through a plane of F₂, and leaves it partly filled, with F)", "on_the_relaxed_bare_face": "each element's outermost atom lies at a depth of 0.0 Å for F and 1.6 Å for Al", "hse06_gap_eV": 10.75, "r2scan_rvv10_gap_without_spin_orbit_coupling_eV": 9.22, "spin_orbit_coupling_included": false, "bare_ionisation_energy_eV": 13.57, "bare_electron_affinity_eV": 2.82}, "film": {"formula": "HfO2", "space_group": "Pbca", "lattice_lengths_A": [5.037, 9.968, 5.214], "face": "(001)", "cells_in_the_ending": 1, "outer_planes_before_relaxing": "O₂, O₂ at 0.6 Å, Hf₂ at 1.1 Å, Hf₂ at 1.4 Å (the cut goes through a plane of O₄, and leaves it partly filled, with O₂)", "on_the_relaxed_bare_face": "each element's outermost atom lies at a depth of 0.0 Å for O and 1.0 Å for Hf", "note": "The lattice lengths are the unstrained crystal's, and the bare levels the strained film's.", "hse06_gap_eV": 6.01, "r2scan_rvv10_gap_without_spin_orbit_coupling_eV": 4.88, "spin_orbit_coupling_included": true, "bare_ionisation_energy_eV": 9.17, "bare_electron_affinity_eV": 3.16}, "fit": "1 cell of HfO₂(001) on 2 of AlF₃(01-12), with [100] along [01-1-1], in 47.9 Å² and 180 atoms; the film is strained by −0.8% and −3.8% in the plane and +1.9% along its normal", "values": {"valence_offset_eV": 3.02, "conduction_offset_eV": -1.71, "work_of_separation_J_per_m2": 1.88, "shortest_distance_across_A": 1.82, "interface_dipole_eV": -1.37, "alignment": "straddling (type I), with the lower conduction edge in HfO₂ and the higher valence edge in HfO₂"}, "standard_errors": {}, "definitions": {"valence_offset_eV": "The film's valence edge less the substrate's.", "conduction_offset_eV": "The film's conduction edge less the substrate's.", "work_of_separation_J_per_m2": "The energy to part the interface into two relaxed slabs, with the film still strained.", "shortest_distance_across_A": "The shortest distance between an atom of the substrate and one of the film.", "interface_dipole_eV": "How far joining raises the film's levels against the substrate's, from where a common vacuum level puts them."}, "search": ["the learned potential PET-MAD, with D3's dispersion, relaxed 32 placings, and has a work of separation of 1.79 J/m² for this one", "AlF₃ ends, before relaxing and in one cell of its face, in F, F₂ at 1.4 Å, Al₂ at 1.7 Å, F₂ at 2.1 Å (the cut goes through a plane of F₂, and leaves it partly filled, with F)", "HfO₂ ends, before relaxing and in one cell of its face, in O₂, O₂ at 0.6 Å, Hf₂ at 1.1 Å, Hf₂ at 1.4 Å (the cut goes through a plane of O₄, and leaves it partly filled, with O₂)"], "other_endings": [], "bonding": "shortest distance across 1.82 Å (O–Al, the film's atom first); contacts within 1.17 times their covalent radii and 0.7 Å of both atoms' shortest: O–Al 4.2 per nm² at 1.82 Å, Hf–F 8.3 per nm² at 2.13–2.57 Å", "structure": {"cell_A": [[0.0, 4.997, 0.0], [-9.59, 0.0, 0.0], [0.0, 0.0, 53.76]], "symbols": "F F F Al Al F F F F F F Al Al F F F F F F Al Al F F F F F F Al Al F F F F F F Al Al F F F F F F Al Al F F F F F F Al Al F F F F F F Al Al F F F F F F Al Al F F F F F F Al Al F F F F F F Al Al F F F F F F Al Al F F F O O O O Hf Hf Hf Hf O O O O O O O O Hf Hf Hf Hf O O O O O O O O Hf Hf Hf Hf O O O O O O O O Hf Hf Hf Hf O O O O O O O O Hf Hf Hf Hf O O O O O O O O Hf Hf Hf Hf O O O O O O O O Hf Hf Hf Hf O O O O", "substrate_atoms": 96, "positions_from_the_learned_potential_A": [[-0.48, 1.12, 7.28], [-3.28, 2.05, 8.66], [-3.69, 4.5, 8.6], [-9.56, 0.99, 8.86], [-2.4, 3.46, 9.21], [-1.37, 4.88, 9.32], [-0.94, 2.48, 9.37], [-2.94, 3.39, 10.85], [-4.33, 0.88, 10.71], [-0.96, 4.3, 12.15], [-1.44, 1.81, 12.15], [-2.39, 3.29, 12.55], [-9.58, 0.79, 12.47], [-3.84, 2.27, 12.87], [-3.35, 4.77, 12.87], [-0.48, 0.69, 14.25], [-1.91, 3.19, 14.25], [-3.35, 1.61, 15.63], [-3.84, 4.11, 15.63], [-0.0, 0.59, 15.98], [-2.4, 3.09, 15.98], [-1.44, 4.57, 16.33], [-0.96, 2.07, 16.33], [-2.88, 2.99, 17.7], [-4.31, 0.49, 17.7], [-0.96, 3.91, 19.08], [-1.44, 1.41, 19.08], [-2.4, 2.89, 19.43], [-0.0, 0.4, 19.43], [-3.84, 1.88, 19.78], [-3.35, 4.38, 19.78], [-0.48, 0.3, 21.16], [-1.91, 2.8, 21.16], [-3.36, 1.2, 22.57], [-3.86, 3.7, 22.5], [-0.0, 0.19, 22.91], [-2.41, 2.7, 22.88], [-1.46, 4.19, 23.23], [-0.96, 1.68, 23.25], [-2.97, 2.66, 24.6], [-4.3, 4.99, 24.64], [-1.02, 3.54, 25.81], [-1.46, 1.03, 25.78], [-2.37, 2.46, 26.28], [-4.89, 4.96, 26.39], [-3.79, 1.38, 26.55], [-3.43, 3.81, 26.94], [-1.4, 2.39, 27.88], [-5.28, 1.12, 7.28], [-8.07, 2.05, 8.66], [-8.48, 4.5, 8.6], [-4.76, 0.99, 8.86], [-7.2, 3.46, 9.21], [-6.16, 4.88, 9.32], [-5.74, 2.48, 9.37], [-7.74, 3.39, 10.85], [-9.12, 0.88, 10.71], [-5.76, 4.3, 12.15], [-6.24, 1.81, 12.15], [-7.19, 3.29, 12.55], [-4.79, 0.79, 12.47], [-8.63, 2.27, 12.87], [-8.15, 4.77, 12.87], [-5.28, 0.69, 14.25], [-6.71, 3.19, 14.25], [-8.15, 1.61, 15.63], [-8.63, 4.11, 15.63], [-4.8, 0.59, 15.98], [-7.19, 3.09, 15.98], [-6.24, 4.57, 16.33], [-5.75, 2.07, 16.33], [-7.68, 2.99, 17.7], [-9.11, 0.49, 17.7], [-5.75, 3.91, 19.08], [-6.24, 1.41, 19.08], [-7.19, 2.89, 19.43], [-4.8, 0.4, 19.43], [-8.63, 1.88, 19.78], [-8.15, 4.38, 19.78], [-5.28, 0.3, 21.16], [-6.71, 2.8, 21.16], [-8.15, 1.2, 22.55], [-8.65, 3.7, 22.52], [-4.8, 0.18, 22.91], [-7.21, 2.69, 22.88], [-6.26, 4.18, 23.24], [-5.76, 1.67, 23.27], [-7.77, 2.63, 24.61], [-9.07, 0.04, 24.65], [-5.82, 3.5, 25.87], [-6.28, 0.95, 25.83], [-7.18, 2.42, 26.27], [-0.14, 0.0, 26.37], [-8.62, 1.4, 26.65], [-8.3, 3.77, 26.95], [-6.33, 2.3, 27.87], [-5.38, 4.95, 46.48], [-0.59, 2.25, 46.48], [-2.6, 4.42, 46.13], [-7.39, 2.78, 46.13], [-6.54, 1.13, 45.45], [-1.74, 1.07, 45.44], [-4.25, 3.84, 45.24], [-9.05, 3.36, 45.24], [-8.28, 0.35, 44.92], [-3.48, 1.85, 44.91], [-5.66, 4.9, 43.96], [-0.87, 2.3, 43.96], [-5.61, 2.42, 44.02], [-0.82, 4.78, 44.01], [-8.16, 2.89, 43.42], [-3.36, 4.31, 43.42], [-4.33, 1.15, 42.92], [-9.13, 1.06, 42.92], [-6.49, 3.64, 42.51], [-1.7, 3.56, 42.51], [-2.6, 1.68, 42.06], [-7.4, 0.52, 42.06], [-5.16, 2.39, 41.46], [-0.37, 4.81, 41.46], [-5.13, 4.89, 41.29], [-0.33, 2.3, 41.29], [-2.59, 4.14, 40.68], [-7.38, 3.06, 40.68], [-6.5, 1.14, 40.24], [-1.71, 1.06, 40.24], [-4.32, 3.56, 39.85], [-9.12, 3.64, 39.85], [-8.23, 0.55, 39.4], [-3.44, 1.63, 39.41], [-5.67, 4.83, 38.79], [-0.88, 2.36, 38.79], [-5.67, 2.33, 38.64], [-0.88, 4.86, 38.64], [-8.23, 3.05, 38.03], [-3.44, 4.13, 38.02], [-4.32, 1.06, 37.58], [-9.12, 1.14, 37.59], [-6.5, 3.64, 37.19], [-1.71, 3.55, 37.19], [-2.59, 1.64, 36.75], [-7.38, 0.57, 36.75], [-5.15, 2.37, 36.14], [-0.36, 4.84, 36.14], [-5.15, 4.86, 35.98], [-0.36, 2.34, 35.98], [-2.59, 4.14, 35.37], [-7.38, 3.06, 35.37], [-6.5, 1.14, 34.93], [-1.71, 1.06, 34.93], [-4.32, 3.56, 34.53], [-9.12, 3.64, 34.53], [-8.23, 0.55, 34.09], [-3.44, 1.63, 34.1], [-5.65, 4.83, 33.49], [-0.87, 2.36, 33.47], [-5.68, 2.34, 33.34], [-0.87, 4.86, 33.32], [-8.28, 3.07, 32.68], [-3.42, 4.12, 32.7], [-4.31, 1.06, 32.29], [-9.11, 1.14, 32.24], [-6.52, 3.63, 31.89], [-1.7, 3.53, 31.87], [-2.55, 1.61, 31.47], [-7.34, 0.58, 31.5], [-5.16, 2.38, 30.86], [-0.37, 4.83, 30.82], [-5.14, 4.84, 30.73], [-0.41, 2.35, 30.48], [-2.61, 4.18, 30.01], [-7.35, 3.05, 30.03], [-6.41, 1.07, 29.61], [-1.8, 1.06, 29.52], [-4.31, 3.54, 29.31], [-9.06, 3.82, 29.25], [-8.12, 0.5, 29.0], [-3.58, 1.73, 28.97], [-5.39, 4.83, 28.14], [-0.81, 4.89, 28.06]], "relaxed_positions_A": [[-0.48, 1.12, 7.28], [-3.28, 2.05, 8.66], [-3.69, 4.5, 8.6], [-9.56, 0.99, 8.86], [-2.4, 3.46, 9.21], [-1.37, 4.88, 9.32], [-0.94, 2.48, 9.37], [-2.94, 3.39, 10.85], [-4.33, 0.88, 10.71], [-0.96, 4.3, 12.15], [-1.44, 1.81, 12.15], [-2.39, 3.29, 12.55], [-9.58, 0.79, 12.47], [-3.84, 2.27, 12.87], [-3.35, 4.77, 12.87], [-0.48, 0.69, 14.25], [-1.91, 3.19, 14.25], [-3.35, 1.61, 15.63], [-3.84, 4.11, 15.63], [0.0, 0.59, 15.98], [-2.4, 3.09, 15.98], [-1.44, 4.57, 16.33], [-0.96, 2.07, 16.33], [-2.88, 2.99, 17.7], [-4.31, 0.49, 17.7], [-0.96, 3.91, 19.08], [-1.44, 1.41, 19.08], [-2.4, 2.89, 19.43], [0.0, 0.4, 19.43], [-3.84, 1.88, 19.78], [-3.35, 4.38, 19.78], [-0.48, 0.3, 21.16], [-1.91, 2.8, 21.16], [-3.37, 1.21, 22.57], [-3.86, 3.7, 22.5], [-0.0, 0.19, 22.91], [-2.41, 2.7, 22.88], [-1.46, 4.19, 23.24], [-0.96, 1.68, 23.26], [-2.96, 2.66, 24.6], [-4.3, 5.0, 24.64], [-1.02, 3.54, 25.82], [-1.46, 1.02, 25.78], [-2.37, 2.46, 26.27], [-4.88, 4.96, 26.39], [-3.79, 1.38, 26.55], [-3.42, 3.82, 26.92], [-1.42, 2.37, 27.88], [-5.28, 1.12, 7.28], [-8.07, 2.05, 8.66], [-8.48, 4.5, 8.6], [-4.76, 0.99, 8.86], [-7.2, 3.46, 9.21], [-6.16, 4.88, 9.32], [-5.74, 2.48, 9.37], [-7.74, 3.39, 10.85], [-9.12, 0.88, 10.71], [-5.76, 4.3, 12.15], [-6.24, 1.81, 12.15], [-7.19, 3.29, 12.55], [-4.79, 0.79, 12.47], [-8.63, 2.27, 12.87], [-8.15, 4.77, 12.87], [-5.28, 0.69, 14.25], [-6.71, 3.19, 14.25], [-8.15, 1.61, 15.63], [-8.63, 4.11, 15.63], [-4.8, 0.59, 15.98], [-7.19, 3.09, 15.98], [-6.24, 4.57, 16.33], [-5.75, 2.07, 16.33], [-7.68, 2.99, 17.7], [-9.11, 0.49, 17.7], [-5.75, 3.91, 19.08], [-6.24, 1.41, 19.08], [-7.19, 2.89, 19.43], [-4.8, 0.4, 19.43], [-8.63, 1.88, 19.78], [-8.15, 4.38, 19.78], [-5.28, 0.3, 21.16], [-6.71, 2.8, 21.16], [-8.15, 1.2, 22.55], [-8.65, 3.71, 22.52], [-4.8, 0.18, 22.91], [-7.21, 2.69, 22.88], [-6.26, 4.17, 23.24], [-5.77, 1.67, 23.27], [-7.77, 2.63, 24.6], [-9.07, 0.05, 24.65], [-5.82, 3.5, 25.87], [-6.28, 0.95, 25.83], [-7.18, 2.42, 26.26], [-0.13, 0.0, 26.37], [-8.61, 1.4, 26.65], [-8.29, 3.78, 26.94], [-6.34, 2.3, 27.87], [-5.38, 4.95, 46.49], [-0.59, 2.26, 46.49], [-2.6, 4.42, 46.13], [-7.4, 2.79, 46.13], [-6.54, 1.13, 45.45], [-1.74, 1.07, 45.45], [-4.26, 3.84, 45.24], [-9.05, 3.37, 45.24], [-8.28, 0.36, 44.92], [-3.48, 1.85, 44.92], [-5.67, 4.91, 43.96], [-0.87, 2.3, 43.96], [-5.61, 2.42, 44.02], [-0.82, 4.78, 44.02], [-8.16, 2.9, 43.42], [-3.37, 4.31, 43.42], [-4.33, 1.15, 42.92], [-9.13, 1.06, 42.92], [-6.5, 3.65, 42.51], [-1.7, 3.56, 42.52], [-2.6, 1.68, 42.06], [-7.4, 0.52, 42.06], [-5.16, 2.39, 41.46], [-0.37, 4.81, 41.46], [-5.13, 4.9, 41.3], [-0.33, 2.31, 41.3], [-2.59, 4.14, 40.69], [-7.39, 3.07, 40.69], [-6.51, 1.14, 40.24], [-1.71, 1.06, 40.25], [-4.32, 3.56, 39.85], [-9.12, 3.64, 39.85], [-8.23, 0.56, 39.41], [-3.45, 1.63, 39.41], [-5.67, 4.83, 38.8], [-0.88, 2.36, 38.79], [-5.68, 2.33, 38.64], [-0.88, 4.86, 38.64], [-8.24, 3.06, 38.03], [-3.45, 4.13, 38.03], [-4.33, 1.06, 37.59], [-9.12, 1.14, 37.59], [-6.5, 3.64, 37.19], [-1.71, 3.56, 37.19], [-2.59, 1.64, 36.75], [-7.38, 0.57, 36.75], [-5.15, 2.37, 36.14], [-0.36, 4.84, 36.14], [-5.15, 4.87, 35.98], [-0.36, 2.34, 35.98], [-2.59, 4.14, 35.37], [-7.39, 3.07, 35.37], [-6.51, 1.14, 34.93], [-1.71, 1.06, 34.93], [-4.32, 3.56, 34.54], [-9.12, 3.64, 34.54], [-8.23, 0.56, 34.09], [-3.45, 1.63, 34.1], [-5.66, 4.83, 33.5], [-0.88, 2.36, 33.47], [-5.69, 2.34, 33.35], [-0.88, 4.86, 33.32], [-8.29, 3.07, 32.68], [-3.42, 4.11, 32.71], [-4.31, 1.06, 32.29], [-9.11, 1.14, 32.24], [-6.52, 3.63, 31.9], [-1.7, 3.54, 31.87], [-2.54, 1.61, 31.48], [-7.34, 0.59, 31.5], [-5.15, 2.38, 30.87], [-0.36, 4.83, 30.82], [-5.13, 4.84, 30.74], [-0.41, 2.34, 30.49], [-2.61, 4.18, 30.01], [-7.34, 3.05, 30.03], [-6.41, 1.08, 29.61], [-1.81, 1.06, 29.53], [-4.31, 3.54, 29.32], [-9.07, 3.82, 29.26], [-8.11, 0.5, 29.01], [-3.59, 1.72, 28.99], [-5.38, 4.82, 28.13], [-0.81, 4.88, 28.06]], "largest_force_eV_per_A": 0.072}, "notes_on_the_results": {"warnings": ["AlF₃'s bare levels, and so the dipole, are those of its partly filled plane, and may be far from a real surface's. So may the line-up, where the crystals hardly bond.", "HfO₂'s bare levels, and so the dipole, are those of its partly filled plane, and may be far from a real surface's. So may the line-up, where the crystals hardly bond.", "The joined cell has rearranged, moving an atom of O in HfO₂ by 2.5 Å, and another search could end elsewhere."]}, "run_times": ["structure search with the learned potential PET-MAD and D3 (180 atoms): 616 s on 16 vCPUs (AMD EPYC).", "r²SCAN+rVV10 potentials and edges of a bulk crystal in our DFT code, 2 runs (8 to 24 atoms): 9 to 12 s each on 16 vCPUs (AMD EPYC, Intel Xeon).", "HSE06 band edges of a bulk crystal in our DFT code (8 atoms): 10 s on 16 vCPUs (Intel Xeon).", "HSE06 band edges of a bulk crystal in our DFT code (24 atoms): 25 s on 60 vCPUs (AMD EPYC).", "r²SCAN+rVV10 relaxation of a slab in our DFT code, 3 runs (84 to 180 atoms): 60 to 455 s each on 16 vCPUs (AMD EPYC, Intel Xeon).", "r²SCAN+rVV10 single point of a slab in our DFT code, 3 runs (84 to 180 atoms): 22 to 129 s each on 16 vCPUs (AMD EPYC)."]}